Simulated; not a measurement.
{"formula": "Cs3SbF8", "space_group": "P6_3mc", "property": "effective masses", "method": {"name": "r²SCAN without spin–orbit coupling or phonons, as the bare bands' conductivity masses, averaged over each edge's carriers at 300 K", "program": "The DFT code and BoltzTraP2 26.3.1", "known_error": "We have no test on bands as narrow as its holes', whose masses depend strongly on the functional, and whose real carriers often hop as small polarons, while in our tests the electrons' masses of 12 semiconductors were 8% off HSE06's."}, "notes": ["A carrier's mass is the harmonic mean over directions.", "The distance to the next band is the least at one k-point, among the states within 0.1 eV of the edge.", "Values are capped at 50 mₑ. A heavier mass is only rough, and the interpolation's noise can make it far too light.", "The remaining notes are on the crystal's structure and ground state.", "The gap of a halide in r²SCAN is typically 25 to 35% too narrow, by our tests."], "values": {"electron_mass_mₑ": 1.2, "electron_masses_by_direction_mₑ": {"in the ab plane": 1.2, "along c": 1.3}, "electron_density_of_states_mass_mₑ": 1.2, "effective_density_of_conduction_states_at_300_K_per_cm3": 3.1e+19, "conduction_bottom_at": "Γ", "distance_to_the_next_conduction_band_eV": 0.39, "hole_mass_mₑ": 15, "hole_masses_by_direction_mₑ": {"in the ab plane": "over 50", "along c": 4.9}, "hole_density_of_states_mass_mₑ": 15, "effective_density_of_valence_states_at_300_K_per_cm3": 1.4e+21, "valence_top_at": "Γ", "distance_to_the_next_valence_band_eV": 0.05}, "structure": {"cell": {"a": 8.938, "c": 6.982}, "sites": [["Cs", "6c", 0.1589, 0.8411, 0], ["Sb", "2b", "1/3", "2/3", 0.4963], ["F", "2a", 0, 0, 0.2542], ["F", "2b", "1/3", "2/3", 0.7818], ["F", "6c", 0.2117, 0.7883, 0.5733], ["F", "6c", 0.4306, 0.5694, 0.3173]], "relaxed_in": "r²SCAN", "starting_structure": "a guess, made by putting other elements into another crystal's structure, and relaxing or resizing it with learned potentials"}, "ground_state": {"method": "r²SCAN", "program": "dft", "energy_above_hull_meV_per_atom": 0, "magnetic_order": "none"}, "notes_on_the_results": {"notes": ["Holes, whose edge lies at Γ: 3000 mₑ in the ab plane and 4.92 along c, with a harmonic mean of 14.7. Their density-of-states mass, with all bands and valleys, is 14.8 mₑ. At the edge's own wavevector, the next band lies 0.14 eV lower. Among the states within 0.1 eV of the edge, that vertical distance falls to about 0.05 eV."]}, "run_times": {"this_property": ["r²SCAN single point with band energies, 5 runs (24 atoms, 36 k-points): from 7 s (bands at 20 k-points) to 51 s (bands at 320 k-points) on 16 vCPUs (AMD EPYC), summing to 2.2 min.", "r²SCAN single point with band energies (24 atoms, 36 k-points, bands at 1 k-point): 10 s on 4 vCPUs (AMD EPYC).", "BoltzTraP2, band interpolation and Boltzmann transport (24 atoms, 8 bands, 176 irreducible k-points): 3 s on 4 vCPUs (AMD EPYC).", "Together these used 36 vCPU-minutes."]}}